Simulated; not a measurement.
{"property": "nucleation of a metal on a surface: a small cluster, flat against heaped", "metal": "Sb", "atoms": 5, "substrate": "bare RuO₂(110)", "series": ["Sb clusters on bare RuO₂(110), by the number of atoms", "Clusters of 5 atoms on bare RuO₂(110), by the metal", "Clusters of 5 Sb atoms, by the substrate"], "slab": "The slab was cut from the bulk crystal, with 3 trilayers. The lowest is held at the bulk's places. Its cell has 108 atoms. This slab's lowest state is magnetic in r²SCAN+rVV10, and more weakly so in RPBE, which wasn't checked against a measurement.", "method": "Plane-wave PAW DFT, with a dipole correction, a 3×3 k-mesh and 0.15 eV of Gaussian smearing, from which the energies are extrapolated to none. PBEsol (cutoff 510 eV) chose the structures. r²SCAN+rVV10 (570 eV) and RPBE (510 eV) relaxed those again wherever they give a value, with no wider search. All are on r²SCAN+rVV10's lattice. In the DFT code each final energy had a search for lower electronic states with collinear spins, which doesn't try every magnetic order. There is no spin–orbit, zero-point or thermal term, and no vibrations were calculated. The free atom is in each method's lowest state, which needn't be the real atom's.", "search": "The learned potentials PET-MAD-S v1.6.0 and PET-OMat-S v1.0.0 (with D3) and a third one relaxed 470 random, grown and altered starts, and any that split or came within 4.3 Å of its periodic image was dropped. PBEsol at 450 eV on a 2×2 k-mesh shifted off Γ began to relax 21 of their low structures, and went on with 3, of which 3 had the full settings. A potential also chose some of the relaxations' steps, but every structure here ends on DFT's own forces (at most 0.06 eV/Å, or 0.08 in the other relaxed methods).", "definitions": "A cluster is heaped if an atom sits on top of others, or stands over 1.2 Å above one and clearly further from the slab, so an upright one counts. Any other is called flat, and can be tilted, puckered or even three-dimensional. Either may be a saddle. One under which a bond of the slab has parted counts apart, as reacted. Reactions, alloying and defects weren't searched for. But for their difference, the energies are of the lower of flat and heaped, and a positive binding is a gain.", "known_errors": "This method missed our own marks against measurements. In r²SCAN+rVV10, dimers' binding on metals had a median error of 47% (0.09 eV; always guessing the measured median gives 34%), too strong in 6 of 14, with the right sign in 10 of 11 changes over 0.1 eV. Lone atoms' binding, nearly all on metals, had a median error of 26% (0.53 eV; always guessing the measured median gives 15%), too strong in 21 of 26, with the right sign in 48 of 62 changes over 0.1 eV. Whether the flat cluster of six is the lower gave the observed wetting in 50 of 59 pairs, and wrongly said 'wets' in 9 and 'does not wet' in 0, while guessing that metals alone are wetted gets 50. No nitride, silica or passivated face was among these. A search of twice the effort from another seed, on 25 random pairs of this sort, ended over 0.1 eV lower for 8 of 129 structures and as much higher for 1 (by at most 1.2 eV, or 11% of that one's binding against free atoms). It found 6 forms that the first hadn't, and missed 3. With a denser mesh (and a metal one layer thicker) or a wider sheet, the binding per atom of 12 clusters of four against free atoms moved by at most 0.09 eV (2%). Heaped less flat moved by at most 0.11 eV (10% of its mean size), but for one case whose new search missed the lowest heap, by 2.0 eV.", "doubts": ["Some of these results are doubtful; see the notes after them."], "energies_eV": {"heaped less flat, for the whole cluster (positive if flat is lower)": {"PBEsol": 0.77, "r²SCAN+rVV10": 0.72, "RPBE": 0.56}, "binding per atom, against lone adatoms": {"PBEsol": 0.42, "r²SCAN+rVV10": 0.4, "RPBE": 0.53}, "binding of the last atom, against a lone adatom": {"PBEsol": 0.39, "r²SCAN+rVV10": 0.49, "RPBE": 0.63}, "binding per atom, against free atoms": {"PBEsol": 3.55, "r²SCAN+rVV10": 3.3, "RPBE": 2.56}, "binding against two clusters, of 3 and 2 atoms": {"PBEsol": 0.18, "r²SCAN+rVV10": 0.16, "RPBE": 0.34}}, "agreement_on_the_sign": {"heaped less flat, for the whole cluster (positive if flat is lower)": "all 3 methods agree", "binding per atom, against lone adatoms": "all 3 methods agree"}, "structures_in_PBEsol": {"surface_cell_ang": [[11.25, 0.0], [-4.16, 10.45]], "flat": {"shape": "a line", "raised_atoms": 0, "distances_between_neighbours_ang": [2.95, 2.95, 3.18, 3.18], "each_atom's_nearest_in_the_slab_ang": ["O 2.05", "O 2.04", "O 2.04", "O 2.04", "O 2.05"], "heights_over_the_clean_slab's_highest_atom_but_H_ang": [1.24, 1.14, 1.24, 1.14, 1.24], "largest_move_of_a_slab_atom_but_H_ang": 0.23, "bader_charge_e": 3.2, "atoms'_Hirshfeld_moments_muB": [0.0, 0.0, 0.0, 0.0, 0.0], "moment_of_the_cell_muB": 3.2, "work_function_eV": 4.45, "binding_within_the_cluster_lifted_off_and_frozen_eV": 6.09, "binding_of_that_frozen_cluster_to_the_slab_eV": 11.64, "distance_to_its_periodic_image_ang": 6.3, "atoms_from_its_middle_ang": ["Sb 5.08 -3.43 0.04", "Sb 2.64 -1.78 -0.06", "Sb -0.01 -0.02 0.04", "Sb -2.63 1.79 -0.06", "Sb -5.07 3.45 0.04"], "nearest_slab_atoms_ang": ["O -0.97 -1.43 -1.08", "O 1.61 -3.21 -1.11", "O -3.58 0.31 -1.11", "O 4.16 -4.93 -1.02", "O -6.12 2.04 -1.02", "Ru 3.27 -0.74 -2.41", "Ru -1.90 2.76 -2.41", "Ru 5.82 -2.47 -2.34", "Ru -4.45 4.49 -2.34", "Ru 0.68 1.01 -2.34", "O 3.85 -2.65 -2.53", "O -3.88 2.60 -2.53", "O 1.29 -0.88 -2.48", "O -1.29 0.87 -2.48", "O 6.46 -4.36 -2.42", "O -6.44 4.39 -2.42", "Ru 2.79 -4.25 -2.38", "Ru -4.98 1.02 -2.38"]}, "heaped": {"shape": "planar", "raised_atoms": 1, "distances_between_neighbours_ang": [2.74, 2.74, 2.89, 2.89, 3.58], "each_atom's_nearest_in_the_slab_ang": ["O 2.04", "O 2.08", "O 2.08", "O 2.04", "O 3.80"], "heights_over_the_clean_slab's_highest_atom_but_H_ang": [1.24, 1.15, 1.15, 1.24, 3.21], "largest_move_of_a_slab_atom_but_H_ang": 0.2, "bader_charge_e": 2.46, "atoms'_Hirshfeld_moments_muB": [0.0, 0.0, 0.0, 0.0, 0.0], "moment_of_the_cell_muB": 3.1, "work_function_eV": 4.63, "binding_within_the_cluster_lifted_off_and_frozen_eV": 8.5, "binding_of_that_frozen_cluster_to_the_slab_eV": 8.46, "distance_to_its_periodic_image_ang": 6.3, "atoms_from_its_middle_ang": ["Sb 3.87 -2.63 -0.36", "Sb 1.54 -0.92 -0.45", "Sb -1.43 1.08 -0.45", "Sb -3.87 2.62 -0.36", "Sb -0.11 -0.16 1.61"], "nearest_slab_atoms_ang": ["O 2.90 -4.04 -1.46", "O -4.83 1.19 -1.46", "O 0.36 -2.29 -1.49", "O -2.26 -0.51 -1.49", "Ru 1.99 0.17 -2.82", "Ru -0.58 1.91 -2.82", "Ru -3.17 3.64 -2.76", "Ru 4.56 -1.60 -2.76", "O 2.59 -1.74 -2.91", "O -2.57 1.76 -2.91", "O 5.19 -3.48 -2.82", "O -5.15 3.54 -2.82", "O 0.02 0.03 -2.90", "Ru 1.51 -3.34 -2.78", "Ru -3.66 0.17 -2.78"]}}, "lone_adatom": {"binding_against_the_free_atom_eV": {"PBEsol": 3.12, "r²SCAN+rVV10": 2.9, "RPBE": 2.03}, "in_PBEsol": {"each_atom's_nearest_in_the_slab_ang": ["O 2.01, O 2.12"], "heights_over_the_clean_slab's_highest_atom_but_H_ang": [0.89], "largest_move_of_a_slab_atom_but_H_ang": 0.28, "bader_charge_e": 1.15, "atoms'_Hirshfeld_moments_muB": [0.0], "moment_of_the_cell_muB": 3.7, "work_function_eV": 4.85}}, "free_atom's_unpaired_electrons": {"PBEsol": 3.0, "r²SCAN+rVV10": 3.0, "RPBE": 3.0}, "clean_slab_in_PBEsol": {"work_function_eV": 5.39}, "other_runs": "Those of the lone adatom, the clean slab and the other references are in this pair's record of two atoms, and each smaller cluster's in its own.", "notes_on_the_results": {"doubts": ["The program questioned the state or energy of the flat cluster of 4 in RPBE (lower_energy_magnetic_state).", "The clean slab is magnetic in PBEsol, r²SCAN+rVV10 and RPBE, which may be an artefact, and the energies there include whatever of that magnetism the metal quenches."]}, "run_times": ["relaxations with a learned potential, and not DFT, 5 runs (113 atoms): 2 to 36 s each on one shared H100.", "search for a cluster's structures on the learned potential PET-MAD-S v1.6.0 (113 atoms): 552 s on 8 vCPUs (Intel Xeon).", "search for a cluster's structures on the learned potential PET-OMat-S v1.0.0 (113 atoms): 406 s on 8 vCPUs (Intel Xeon).", "PBEsol points of a first look at a cluster, in the DFT code, 11 runs (113 atoms): 13 to 32 s each on one H100.", "PBEsol points of a first look at a cluster (first steps chosen on PET-MAD-S v1.6.0, corrected to them), in the DFT code, 5 runs (113 atoms): 23 to 34 s each on one H100.", "PBEsol points of a first look at a cluster (first steps chosen on PET-OMat-S v1.0.0, corrected to them), in the DFT code, 5 runs (113 atoms): 21 to 97 s each on one H100.", "PBEsol points that relax a cluster (first steps chosen on PET-OMat-S v1.0.0, corrected to them), in the DFT code (113 atoms): 32 s on one H100.", "PBEsol points that relax a cluster (first steps chosen on PET-MAD-S v1.6.0, corrected to them), in the DFT code (113 atoms): 17 s on one H100.", "PBEsol points that relax a cluster, with the search for lower states (first steps chosen on PET-OMat-S v1.0.0, corrected to them), in the DFT code, 2 runs (113 atoms): 68 to 94 s each on one H100.", "PBEsol points that relax a cluster, with the search for lower states (first steps chosen on PET-MAD-S v1.6.0, corrected to them), in the DFT code (113 atoms): 48 s on one H100.", "r²SCAN+rVV10 points that relax a cluster, with the search for lower states (first steps chosen on PET-OMat-S v1.0.0, corrected to them), in the DFT code, 2 runs (113 atoms): 60 to 78 s each on one H100.", "RPBE points that relax a cluster, with the search for lower states (first steps chosen on PET-OMat-S v1.0.0, corrected to them), in the DFT code, 2 runs (113 atoms): 59 to 61 s each on one H100.", "PBEsol single points of a cluster lifted off its slab, with the search for lower states, in the DFT code, 2 runs (5 atoms): 9 to 13 s each on one H100."]}